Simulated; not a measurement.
{"material": "R-3c IrF₃(10-14) on F-43m AlSb(110)", "family": "junctions of semiconductors and insulators", "design": {"substrate": "AlSb", "film": "IrF3", "fit": 1}, "method": "One abrupt interface between two stoichiometric slabs in vacuum, at 0 K, with the film strained to the substrate. Indices are on the axes of each space group's standard setting. Each crystal was relaxed beforehand in r²SCAN+rVV10 in VASP. The learned potential PET-MAD ranked its faces and endings, and with D3 chose the arrangement, and but for magnetic metals and some other magnets set the film's thinning and inner displacements and each slab's far face, which DFT holds as they are. r²SCAN+rVV10 in our DFT code (PAW, 480 eV, dipole correction) relaxed up to 6 Å on each side of the interface, and the same atoms of each slab alone, for up to three pairs of endings. The values are those of the pair with the highest work of separation less the cost of its two cuts, which is the potential's less what the bare slabs gain in DFT. Band edges are those of the unstrained bulk crystals in HSE06, plus any spin–orbit shift from r²SCAN in VASP, lined up by the atoms' potentials in each slab's middle, and followed to the interface along any field there.", "check_against_measurements": {"summary": "The valence offsets were compared with published measurements on 103 pairs, whatever face was measured, and the conduction offsets on 40, many of them derived from measured gaps. They were 0.91 and 0.93 eV off (root mean square). Half of the valence offsets were within 0.38 eV, but 19 missed by over 1 eV, and the worst by 3.9 eV. Sorted afterwards, those with a face that is said to be made neutral by a partly filled plane, or with a warning of a field, did no better than predicting no change, and those with a gap of over 6 eV were about 1.2 eV off. The work and the dipole are unchecked. About a fifth of the library was added after this comparison: most of its magnets, ordered alloys and semimetals, every crystal of over 24 atoms, and those with Pr, Nd or a noble gas.", "properties": {"valence offset": {"bar": "missed, with a mean error in a change of 0.92 eV, against a bar of 0.35 and 1.76 for predicting no change", "least_change_taken_as_resolved": "0.95 eV"}, "conduction offset": {"bar": "missed, with a mean error in a change of 0.70 eV, against a bar of 0.35 and 1.42 for predicting no change", "least_change_taken_as_resolved": "0.95 eV"}}}, "known_limit": "Our DFT code often warns that a k-mesh, which is shifted off Γ, lacks the crystal's symmetry. For 107 bulk crystals with that warning, the HSE06 gaps were within 0.1 eV of VASP's. Its effect on the slabs is untested.", "warnings": ["Nothing tests how far the two crystals would react in time, or whether this interface could be grown. Other faces, endings or oxygen contents can give very different values."], "caution": "Some of these results are doubtful; see the notes after them.", "substrate": {"formula": "AlSb", "space_group": "F-43m", "lattice_lengths_A": [6.165, 6.165, 6.165], "face": "(110)", "cells_in_the_ending": 1, "outer_planes_before_relaxing": "AlSb, AlSb at 2.2 Å", "on_the_relaxed_bare_face": "each element's outermost atom lies at a depth of 0.0 Å for Sb and 0.8 Å for Al", "hse06_gap_eV": 1.55, "r2scan_rvv10_gap_without_spin_orbit_coupling_eV": 1.45, "spin_orbit_coupling_included": true, "bare_ionisation_energy_eV": 5.07, "bare_electron_affinity_eV": 3.52}, "film": {"formula": "IrF3", "space_group": "R-3c", "lattice_lengths_A": [4.888, 4.888, 13.604], "face": "(10-14)", "cells_in_the_ending": 1, "outer_planes_before_relaxing": "F₂, Ir₂F₂ at 0.9 Å, F₂ at 1.7 Å, F₂ at 2.7 Å", "on_the_relaxed_bare_face": "each element's outermost atom lies at a depth of 0.0 Å for F and 1.2 Å for Ir", "note": "The lattice lengths are the unstrained crystal's, and the bare levels the strained film's.", "hse06_gap_eV": 3.23, "r2scan_rvv10_gap_without_spin_orbit_coupling_eV": 1.74, "spin_orbit_coupling_included": true, "bare_ionisation_energy_eV": 7.93, "bare_electron_affinity_eV": 4.7}, "fit": "3 cells of IrF₃(10-14) on 4 of AlSb(110), with [3-2-1-1] along [1-10], in 107.5 Å² and 256 atoms; the film is strained by +3.0% and −1.7% in the plane and −1.6% along its normal", "values": {"valence_offset_eV": -1.17, "conduction_offset_eV": 0.5, "work_of_separation_J_per_m2": 2.67, "shortest_distance_across_A": 1.77, "interface_dipole_eV": 1.69, "alignment": "straddling (type I), with the lower conduction edge in AlSb and the higher valence edge in AlSb"}, "standard_errors": {}, "definitions": {"valence_offset_eV": "The film's valence edge less the substrate's.", "conduction_offset_eV": "The film's conduction edge less the substrate's.", "work_of_separation_J_per_m2": "The energy to part the interface into two relaxed slabs, with the film still strained.", "shortest_distance_across_A": "The shortest distance between an atom of the substrate and one of the film.", "interface_dipole_eV": "How far joining raises the film's levels against the substrate's, from where a common vacuum level puts them."}, "search": ["the learned potential PET-MAD, with D3's dispersion, relaxed 48 placings of 3 pairs of endings, and has a work of separation of 2.58 J/m² for this one", "AlSb ends, before relaxing and in one cell of its face, in AlSb, AlSb at 2.2 Å", "IrF₃ ends, before relaxing and in one cell of its face, in F₂, Ir₂F₂ at 0.9 Å, F₂ at 1.7 Å, F₂ at 2.7 Å"], "other_endings": ["in the same DFT with IrF₃ ending in F₂, Ir₂F₂ at 1.8 Å, F₂ at 2.7 Å, which ranks 0.40 J/m² behind: valence offset −1.09 eV, conduction offset +0.59 eV, dipole +2.32 eV and work of separation 2.31 J/m², with a bare ionisation energy of 8.47 eV for IrF₃ and F–Al nearest across (its joined cell's furthest atom, of F, moved 2.79 Å; less sure, for states deep in a bare slab's gap, a rearranged joined cell and a rearranged bare slab)", "in the same DFT with IrF₃ ending in F, F at 0.9 Å, Ir₂F₂ at 1.8 Å, F₂ at 2.7 Å (the cut goes through a plane of F₂, and leaves it partly filled, with F), which ranks 0.57 J/m² behind: valence offset −0.25 eV, conduction offset +1.42 eV, dipole +3.13 eV and work of separation 2.23 J/m², with a bare ionisation energy of 8.46 eV for IrF₃ and F–Al nearest across (its joined cell's furthest atom, of Al, moved 1.58 Å; less sure, for next to no gap in the joined cell, states deep in a bare slab's gap, a rearranged joined cell and a rearranged bare slab)"], "bonding": "shortest distance across 1.77 Å (F–Al, the film's atom first); contacts within 1.17 times their covalent radii and 0.7 Å of both atoms' shortest: F–Al 8.4 per nm² at 1.77–1.94 Å, Ir–Al 0.9 per nm² at 2.35 Å, Ir–Sb 4.7 per nm² at 2.58–2.80 Å", "structure": {"cell_A": [[8.719, 0.0, 0.0], [0.0, 12.33, 0.0], [0.0, 0.0, 56.0]], "symbols": "Al Sb Al Sb Al Sb Al Sb Al Sb Al Sb Al Sb Al Sb Al Sb Al Sb Al Sb Al Sb Al Sb Al Sb Al Sb Al Sb Al Sb Al Sb Al Sb Al Sb Al Sb Al Sb Al Sb Al Sb Al Sb Al Sb Al Sb Al Sb Al Sb Al Sb Al Sb Al Sb Al Sb Al Sb Al Sb Al Sb Al Sb Al Sb Al Sb Al Sb Al Sb Al Sb Al Sb Al Sb F F Ir Ir F F F F F F Ir Ir F F F F F F Ir Ir F F F F F F Ir Ir F F F F F F Ir Ir F F F F F F Ir Ir F F F F F F Ir Ir F F F F F F Ir Ir F F F F F F Ir Ir F F F F F F Ir Ir F F F F F F Ir Ir F F F F F F Ir Ir F F F F F F Ir Ir F F F F F F Ir Ir F F F F F F Ir Ir F F F F F F Ir Ir F F F F F F Ir Ir F F F F F F Ir Ir F F F F F F Ir Ir F F F F F F Ir Ir F F F F F F Ir Ir F F F F", "substrate_atoms": 88, "positions_from_the_learned_potential_A": [[8.71, 0.49, 8.12], [2.18, 1.73, 7.31], [2.18, 3.06, 9.64], [0.0, 4.61, 9.78], [8.72, 0.02, 11.94], [2.18, 1.57, 11.89], [2.18, 3.08, 14.1], [0.0, 4.62, 14.1], [0.0, 0.0, 16.28], [2.18, 1.54, 16.28], [2.18, 3.08, 18.46], [0.0, 4.62, 18.46], [0.0, 0.0, 20.63], [2.18, 1.54, 20.63], [2.18, 3.08, 22.81], [0.0, 4.62, 22.81], [0.01, 0.07, 24.93], [2.16, 1.64, 25.01], [2.15, 3.05, 27.3], [8.65, 4.56, 27.07], [8.18, 0.43, 30.66], [1.74, 0.79, 28.91], [8.71, 6.65, 8.12], [2.18, 7.9, 7.31], [2.18, 9.22, 9.64], [0.0, 10.77, 9.78], [8.72, 6.19, 11.94], [2.18, 7.74, 11.89], [2.18, 9.25, 14.1], [0.0, 10.79, 14.1], [0.0, 6.17, 16.28], [2.18, 7.71, 16.28], [2.18, 9.25, 18.46], [0.0, 10.79, 18.46], [0.0, 6.17, 20.63], [2.18, 7.71, 20.63], [2.18, 9.25, 22.81], [0.0, 10.79, 22.81], [8.7, 6.14, 24.96], [2.18, 7.62, 24.99], [2.2, 9.16, 27.15], [0.28, 11.0, 27.14], [8.13, 6.36, 28.96], [1.41, 8.05, 29.58], [4.35, 0.49, 8.12], [6.54, 1.73, 7.31], [6.54, 3.06, 9.64], [4.36, 4.61, 9.78], [4.36, 0.02, 11.94], [6.54, 1.57, 11.89], [6.54, 3.08, 14.1], [4.36, 4.62, 14.1], [4.36, 0.0, 16.28], [6.54, 1.54, 16.28], [6.54, 3.08, 18.46], [4.36, 4.62, 18.46], [4.36, 0.0, 20.63], [6.54, 1.54, 20.63], [6.54, 3.08, 22.81], [4.36, 4.62, 22.81], [4.31, 0.09, 24.89], [6.51, 1.56, 25.0], [6.38, 3.14, 27.17], [4.27, 4.72, 27.56], [4.12, 11.95, 29.01], [6.25, 1.27, 29.07], [4.35, 6.65, 8.12], [6.54, 7.9, 7.31], [6.54, 9.22, 9.64], [4.36, 10.77, 9.78], [4.36, 6.19, 11.94], [6.54, 7.74, 11.89], [6.54, 9.25, 14.1], [4.36, 10.79, 14.1], [4.36, 6.17, 16.28], [6.54, 7.71, 16.28], [6.54, 9.25, 18.46], [4.36, 10.79, 18.46], [4.36, 6.17, 20.63], [6.54, 7.71, 20.63], [6.54, 9.25, 22.81], [4.36, 10.79, 22.81], [4.36, 6.07, 25.16], [6.56, 7.7, 25.03], [6.75, 9.5, 27.04], [4.39, 10.63, 26.8], [4.32, 5.05, 30.78], [5.93, 7.91, 28.95], [6.04, 6.55, 48.69], [1.69, 6.56, 48.66], [1.78, 5.07, 47.48], [7.6, 3.02, 47.48], [3.76, 5.33, 47.57], [8.5, 4.8, 47.57], [5.95, 3.87, 46.56], [7.85, 7.35, 46.57], [1.51, 5.87, 45.68], [5.36, 6.61, 45.67], [5.75, 4.81, 44.81], [8.67, 6.85, 44.82], [7.74, 5.09, 44.83], [0.87, 8.63, 44.83], [7.12, 7.8, 43.96], [6.13, 3.03, 43.96], [5.6, 5.71, 43.01], [0.75, 6.4, 43.01], [1.13, 4.61, 42.18], [6.94, 2.56, 42.18], [0.2, 9.01, 42.18], [7.87, 4.32, 42.18], [5.37, 3.51, 41.34], [7.32, 6.93, 41.35], [0.98, 5.53, 40.4], [4.85, 6.22, 40.4], [5.23, 4.43, 39.57], [8.13, 6.48, 39.57], [7.21, 4.72, 39.57], [0.34, 8.25, 39.57], [6.57, 7.44, 38.73], [5.61, 2.64, 38.74], [5.08, 5.35, 37.79], [0.23, 6.04, 37.79], [0.61, 4.25, 36.96], [6.42, 2.19, 36.96], [8.4, 8.65, 36.96], [7.35, 3.96, 36.96], [1.95, 7.25, 36.12], [6.8, 6.57, 36.13], [0.44, 5.18, 35.18], [4.31, 5.85, 35.18], [4.66, 4.04, 34.37], [7.58, 6.14, 34.36], [6.64, 4.37, 34.38], [8.51, 7.9, 34.36], [6.02, 7.07, 33.55], [2.15, 6.44, 33.5], [4.34, 4.92, 32.58], [8.37, 5.75, 32.56], [5.76, 7.97, 31.54], [2.55, 6.51, 31.33], [7.78, 8.03, 31.65], [6.68, 3.66, 31.87], [8.17, 5.01, 30.09], [5.83, 5.93, 30.88], [0.23, 2.44, 48.69], [4.59, 2.45, 48.66], [4.69, 0.96, 47.48], [1.78, 11.24, 47.48], [6.67, 1.22, 47.57], [2.68, 0.69, 47.57], [0.14, 12.09, 46.56], [2.04, 3.24, 46.57], [4.42, 1.76, 45.68], [8.27, 2.5, 45.67], [8.66, 0.7, 44.81], [2.86, 2.74, 44.82], [1.92, 0.98, 44.83], [3.78, 4.52, 44.83], [1.31, 3.69, 43.96], [0.32, 11.25, 43.96], [8.5, 1.6, 43.01], [3.65, 2.29, 43.01], [4.03, 0.5, 42.18], [1.13, 10.78, 42.18], [3.1, 4.9, 42.18], [2.05, 0.21, 42.18], [8.28, 11.73, 41.34], [1.5, 2.82, 41.35], [3.89, 1.42, 40.4], [7.76, 2.11, 40.4], [8.13, 0.32, 39.57], [2.32, 2.37, 39.57], [1.39, 0.61, 39.57], [3.25, 4.14, 39.57], [0.76, 3.32, 38.73], [8.51, 10.86, 38.74], [7.99, 1.24, 37.79], [3.14, 1.93, 37.79], [3.52, 0.14, 36.96], [0.61, 10.41, 36.96], [2.59, 4.54, 36.96], [1.54, 12.18, 36.96], [4.86, 3.14, 36.12], [0.99, 2.46, 36.13], [3.33, 1.03, 35.16], [7.24, 1.69, 35.18], [7.59, 12.21, 34.3], [1.76, 1.98, 34.31], [0.85, 0.19, 34.26], [2.69, 3.75, 34.32], [0.2, 2.97, 33.48], [5.04, 2.29, 33.52], [7.3, 0.68, 32.32], [2.46, 1.58, 32.44], [8.64, 3.97, 31.76], [5.74, 1.96, 31.53], [1.79, 4.58, 31.34], [0.87, 11.75, 31.48], [4.36, 3.28, 30.65], [0.18, 2.07, 30.99], [3.14, 10.66, 48.69], [7.5, 10.67, 48.66], [7.59, 9.18, 47.48], [4.69, 7.13, 47.48], [0.86, 9.44, 47.57], [5.59, 8.91, 47.57], [3.05, 7.98, 46.56], [4.95, 11.46, 46.57], [7.33, 9.98, 45.68], [2.45, 10.72, 45.67], [2.85, 8.92, 44.81], [5.76, 10.96, 44.82], [4.83, 9.2, 44.83], [6.68, 0.41, 44.83], [4.21, 11.91, 43.96], [3.23, 7.14, 43.96], [2.69, 9.82, 43.01], [6.56, 10.51, 43.01], [6.94, 8.72, 42.18], [4.03, 6.67, 42.18], [6.01, 0.79, 42.18], [4.96, 8.43, 42.18], [2.47, 7.62, 41.34], [4.41, 11.04, 41.35], [6.79, 9.64, 40.4], [1.94, 10.33, 40.4], [2.32, 8.54, 39.57], [5.23, 10.59, 39.57], [4.3, 8.83, 39.57], [6.16, 0.03, 39.57], [3.66, 11.55, 38.73], [2.7, 6.75, 38.74], [2.18, 9.46, 37.79], [6.05, 10.15, 37.79], [6.42, 8.36, 36.96], [3.52, 6.3, 36.96], [5.5, 0.43, 36.96], [4.45, 8.07, 36.96], [7.77, 11.36, 36.12], [3.9, 10.68, 36.13], [6.25, 9.3, 35.19], [1.41, 9.98, 35.18], [1.77, 8.16, 34.37], [4.68, 10.2, 34.28], [3.74, 8.43, 34.31], [5.61, 11.96, 34.26], [3.21, 11.13, 33.29], [7.96, 10.52, 33.3], [1.62, 8.98, 32.55], [5.52, 9.76, 32.42], [2.88, 12.25, 31.37], [0.14, 9.74, 31.43], [4.82, 0.18, 31.54], [3.75, 8.1, 31.57], [7.58, 11.03, 30.43], [3.65, 10.69, 30.2]], "relaxed_positions_A": [[8.71, 0.49, 8.12], [2.18, 1.73, 7.31], [2.18, 3.06, 9.64], [0.0, 4.61, 9.78], [8.72, 0.02, 11.94], [2.18, 1.57, 11.89], [2.18, 3.08, 14.1], [0.0, 4.62, 14.1], [0.0, 0.0, 16.28], [2.18, 1.54, 16.28], [2.18, 3.08, 18.46], [0.0, 4.62, 18.46], [0.0, 0.0, 20.63], [2.18, 1.54, 20.63], [2.18, 3.08, 22.81], [0.0, 4.62, 22.81], [0.03, 0.06, 24.96], [2.17, 1.65, 25.02], [2.2, 3.07, 27.32], [8.67, 4.56, 27.08], [8.26, 0.4, 30.62], [1.82, 0.82, 28.97], [8.71, 6.65, 8.12], [2.18, 7.9, 7.31], [2.18, 9.22, 9.64], [0.0, 10.77, 9.78], [8.72, 6.19, 11.94], [2.18, 7.74, 11.89], [2.18, 9.25, 14.1], [0.0, 10.79, 14.1], [0.0, 6.17, 16.28], [2.18, 7.71, 16.28], [2.18, 9.25, 18.46], [0.0, 10.79, 18.46], [0.0, 6.17, 20.63], [2.18, 7.71, 20.63], [2.18, 9.25, 22.81], [0.0, 10.79, 22.81], [8.71, 6.14, 24.96], [2.18, 7.63, 25.0], [2.15, 9.17, 27.18], [0.23, 11.01, 27.21], [8.18, 6.34, 28.99], [1.46, 8.02, 29.58], [4.35, 0.49, 8.12], [6.54, 1.73, 7.31], [6.54, 3.06, 9.64], [4.36, 4.61, 9.78], [4.36, 0.02, 11.94], [6.54, 1.57, 11.89], [6.54, 3.08, 14.1], [4.36, 4.62, 14.1], [4.36, 0.0, 16.28], [6.54, 1.54, 16.28], [6.54, 3.08, 18.46], [4.36, 4.62, 18.46], [4.36, 0.0, 20.63], [6.54, 1.54, 20.63], [6.54, 3.08, 22.81], [4.36, 4.62, 22.81], [4.3, 0.1, 24.88], [6.52, 1.56, 25.0], [6.39, 3.14, 27.16], [4.3, 4.75, 27.61], [4.2, 11.94, 29.01], [6.31, 1.27, 29.08], [4.35, 6.65, 8.12], [6.54, 7.9, 7.31], [6.54, 9.22, 9.64], [4.36, 10.77, 9.78], [4.36, 6.19, 11.94], [6.54, 7.74, 11.89], [6.54, 9.25, 14.1], [4.36, 10.79, 14.1], [4.36, 6.17, 16.28], [6.54, 7.71, 16.28], [6.54, 9.25, 18.46], [4.36, 10.79, 18.46], [4.36, 6.17, 20.63], [6.54, 7.71, 20.63], [6.54, 9.25, 22.81], [4.36, 10.79, 22.81], [4.36, 6.08, 25.16], [6.56, 7.7, 25.03], [6.71, 9.51, 27.06], [4.34, 10.62, 26.79], [4.34, 5.1, 30.78], [5.99, 7.9, 28.97], [5.99, 6.52, 48.65], [1.63, 6.53, 48.62], [1.73, 5.04, 47.44], [7.55, 2.99, 47.44], [3.71, 5.3, 47.54], [8.44, 4.77, 47.54], [5.9, 3.84, 46.53], [7.8, 7.32, 46.54], [1.46, 5.84, 45.64], [5.31, 6.58, 45.64], [5.7, 4.78, 44.78], [8.62, 6.82, 44.78], [7.68, 5.06, 44.79], [0.82, 8.6, 44.79], [7.07, 7.77, 43.92], [6.08, 3.0, 43.92], [5.55, 5.68, 42.97], [0.7, 6.37, 42.97], [1.07, 4.58, 42.14], [6.89, 2.52, 42.14], [0.14, 8.98, 42.14], [7.81, 4.29, 42.14], [5.32, 3.48, 41.31], [7.26, 6.9, 41.31], [0.93, 5.5, 40.36], [4.8, 6.19, 40.36], [5.18, 4.4, 39.53], [8.08, 6.45, 39.53], [7.15, 4.69, 39.53], [0.29, 8.22, 39.53], [6.52, 7.4, 38.7], [5.55, 2.61, 38.7], [5.03, 5.32, 37.75], [0.18, 6.01, 37.75], [0.56, 4.22, 36.92], [6.37, 2.16, 36.92], [8.35, 8.61, 36.92], [7.3, 3.93, 36.92], [1.9, 7.22, 36.09], [6.75, 6.54, 36.09], [0.39, 5.14, 35.14], [4.29, 5.84, 35.16], [4.63, 4.03, 34.35], [7.55, 6.14, 34.34], [6.6, 4.37, 34.38], [8.49, 7.89, 34.33], [6.0, 7.14, 33.59], [2.16, 6.39, 33.54], [4.32, 4.96, 32.58], [8.39, 5.76, 32.55], [5.8, 7.95, 31.56], [2.57, 6.52, 31.37], [7.84, 8.0, 31.64], [6.68, 3.66, 31.91], [8.19, 4.98, 30.11], [5.9, 5.92, 30.96], [0.18, 2.41, 48.65], [4.54, 2.42, 48.62], [4.64, 0.93, 47.44], [1.73, 11.21, 47.44], [6.62, 1.19, 47.54], [2.63, 0.66, 47.54], [0.09, 12.06, 46.53], [1.99, 3.21, 46.54], [4.37, 1.73, 45.64], [8.21, 2.47, 45.64], [8.61, 0.67, 44.78], [2.81, 2.71, 44.78], [1.87, 0.95, 44.79], [3.73, 4.49, 44.79], [1.25, 3.66, 43.92], [0.27, 11.22, 43.92], [8.45, 1.57, 42.97], [3.6, 2.26, 42.97], [3.98, 0.47, 42.14], [1.07, 10.74, 42.14], [3.05, 4.87, 42.14], [2.0, 0.18, 42.14], [8.23, 11.7, 41.31], [1.45, 2.79, 41.31], [3.84, 1.39, 40.36], [7.7, 2.08, 40.36], [8.08, 0.29, 39.53], [2.27, 2.34, 39.53], [1.34, 0.58, 39.53], [3.2, 4.11, 39.53], [0.71, 3.29, 38.7], [8.46, 10.83, 38.7], [7.94, 1.21, 37.75], [3.09, 1.9, 37.75], [3.47, 0.11, 36.92], [0.56, 10.38, 36.92], [2.54, 4.5, 36.92], [1.49, 12.15, 36.92], [4.81, 3.11, 36.09], [0.94, 2.43, 36.09], [3.29, 0.99, 35.12], [7.19, 1.65, 35.15], [7.56, 12.19, 34.26], [1.73, 1.96, 34.3], [0.82, 0.17, 34.25], [2.65, 3.72, 34.3], [0.16, 2.94, 33.5], [5.0, 2.26, 33.54], [7.27, 0.64, 32.27], [2.46, 1.55, 32.44], [8.64, 3.96, 31.79], [5.75, 1.96, 31.54], [1.79, 4.58, 31.43], [0.89, 11.7, 31.51], [4.42, 3.32, 30.69], [0.18, 2.06, 31.05], [3.08, 10.63, 48.65], [7.45, 10.64, 48.62], [7.54, 9.15, 47.44], [4.64, 7.1, 47.44], [0.81, 9.41, 47.54], [5.54, 8.88, 47.54], [3.0, 7.95, 46.53], [4.9, 11.43, 46.54], [7.27, 9.95, 45.64], [2.4, 10.69, 45.64], [2.8, 8.89, 44.78], [5.71, 10.93, 44.78], [4.78, 9.17, 44.79], [6.63, 0.38, 44.79], [4.16, 11.88, 43.92], [3.17, 7.11, 43.92], [2.64, 9.79, 42.97], [6.51, 10.48, 42.97], [6.89, 8.69, 42.14], [3.98, 6.63, 42.14], [5.96, 0.76, 42.14], [4.91, 8.4, 42.14], [2.42, 7.59, 41.31], [4.36, 11.01, 41.31], [6.74, 9.61, 40.36], [1.89, 10.3, 40.36], [2.27, 8.51, 39.53], [5.18, 10.56, 39.53], [4.25, 8.8, 39.53], [6.1, 0.0, 39.53], [3.61, 11.51, 38.7], [2.65, 6.72, 38.7], [2.13, 9.43, 37.75], [5.99, 10.12, 37.75], [6.37, 8.33, 36.92], [3.47, 6.27, 36.92], [5.44, 0.39, 36.92], [4.39, 8.04, 36.92], [7.71, 11.33, 36.09], [3.84, 10.65, 36.09], [6.22, 9.3, 35.17], [1.36, 9.96, 35.14], [1.75, 8.14, 34.35], [4.66, 10.19, 34.25], [3.73, 8.42, 34.33], [5.59, 11.95, 34.22], [3.17, 11.12, 33.28], [7.95, 10.49, 33.29], [1.63, 8.94, 32.53], [5.54, 9.78, 32.41], [2.89, 12.22, 31.37], [0.17, 9.7, 31.41], [4.82, 0.19, 31.52], [3.8, 8.08, 31.66], [7.61, 11.01, 30.43], [3.68, 10.69, 30.2]], "largest_force_eV_per_A": 0.051}, "notes_on_the_results": {"warnings": ["Alone, the slab of IrF₃ has states deep in its gap, as a face that isn't fully reconstructed does. Its bare levels, the dipole and the work may therefore be far from a real surface's, and so may the line-up where the crystals hardly bond.", "The joined cell has next to no gap in r²SCAN, so the offsets depend on how the states there are filled.", "The joined cell has rearranged, moving an atom of Al in AlSb by 1.8 Å and an atom of F in IrF₃ by 2.8 Å, and another search could end elsewhere.", "The crystals have begun to react or mix, and the values include that. These atoms have lost at least half of their shortest bonds to their own crystal, and are bonded to the other: 1 Al of AlSb (from Sb to F) and 1 F of IrF₃ (from Ir to Al)."]}, "run_times": ["structure search with the learned potential PET-MAD and D3 (256 atoms): 956 s on 16 vCPUs (AMD EPYC).", "r²SCAN+rVV10 potentials and edges of a bulk crystal in our DFT code, 2 runs (2 to 8 atoms): 5 to 8 s each on 16 vCPUs (AMD EPYC).", "HSE06 band edges of a bulk crystal in our DFT code, 2 runs (2 to 8 atoms): 9 to 15 s each on 16 vCPUs (AMD EPYC).", "r²SCAN+rVV10 relaxation of a slab in our DFT code, 8 runs (88 to 256 atoms): 50 to 4,582 s each on 16 vCPUs (Intel Xeon).", "r²SCAN+rVV10 single point of a slab in our DFT code, 3 runs (256 atoms): 295 to 557 s each on 60 vCPUs (Intel Xeon).", "r²SCAN+rVV10 single point of a slab in our DFT code, 4 runs (88 to 168 atoms): 68 to 318 s each on 16 vCPUs (Intel Xeon)."]}